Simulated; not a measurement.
{"subject": "Diffusion of C in place of Si, with one Si vacancy, along the (011) twin boundary of NiSi (MnP type)", "series": ["Vacancies, alone or with a guest, diffusing along the (011) twin boundary of NiSi (MnP type), in which the moving element changes", "Diffusion of C in place of Si, with one Si vacancy, along grain boundaries of NiSi (MnP type), in which the boundary changes"], "method": "Plane-wave PAW r²SCAN in our DFT code, at a cutoff of 480 eV, with no spin–orbit coupling, zero-point energy, tunnelling or entropy. The periodic cell has 160 sites and one defect, 8.3 Å from its images. Its size is fixed, as are the atoms at its second boundary, 14.4 Å away. The perfect crystal's cell has 96 sites, and meshes that are about as dense. A learned potential proposed the defect's forms and the hops between them, some of several atoms at once, within about 4.5 Å of the boundary. An optimiser of ours then relaxed on r²SCAN's forces the forms that might be lowest, and the forms and saddles of the lowest routes, aiming at 0.03 eV/Å, on 6 k-points and with a Gaussian smearing of 0.25 eV. Those runs had no spin. It passed by those of the host's hops that the potential, corrected by the case's DFT results, put about 0.3 eV or more under their route's top. Hops in which atoms pass from site to site in a ring round the cell, or that take an antisite about half its width from the rest of the defect, were left out. Each relaxed hop was traced from end to end, in steps that move no atom by more than about 1 Å, so a short one may have no points but its ends and its top. No frequencies were calculated. Each energy is a single point on 31 k-points, with a search for lower electronic states, extrapolated from a smearing of 0.15 eV. There the program solves a few k-points and interpolates to the rest, and the search's trials take a coarser mesh. The other methods are such single points on r²SCAN's deciding structures, on 31 k-points, scaled to their own volume of NiSi: PBEsol (390 eV, lengths × 0.9978) and RPBE (390 eV, lengths × 1.0162). Lengths, charges and moments are r²SCAN's. A route is a chain of hops that carries C on without end, at least partly along the named direction, and its migration barrier is its highest point over that defect's lowest form. A guest and its vacancy or extra atom travel together, within about half the cell's width, so routes on which they part are left out. Of the host's atoms only Si was sent from site to site, so forms and routes with antisites weren't sought, though any that turned up count. They could raise or lower the barrier. Each migration barrier counts from the lowest state in its own cell, so where the boundary binds the mover it can have a higher one than the crystal and still carry more.", "known_errors": "In random cases without a gap, a second search, twice as hard and on another potential, changed the easiest direction's value by 0.03 eV on average (2% of the mean value), and by over 0.1 eV in 4 of 32, and the other direction's by 0.02 eV on average (1% of the mean value), and by over 0.1 eV in 3 of 32. In tests, mostly of metals' grain boundaries, a new search in a cell of about twice the area changed the easiest direction's value by 0.15 eV on average (8% of the mean value), and by over 0.1 eV in 7 of 12, and the other direction's by 0.13 eV on average (6% of the mean value), and by over 0.1 eV in 3 of 11. One ordered boundary or interface at 0 K isn't a real one, which is more disordered and has many routes. ", "lab_check": "Too few measurements could be compared to pass or fail our migration barriers in conducting compounds. The mean error of r²SCAN was 1.56 eV for 3 loosely measured activation energies of guests in films of TiN (205% of their size, with all of ours too high). Such measurements disagree widely, and a film may have open gaps between its grains.", "clean_boundary": {"method": "r²SCAN", "crystal": "MnP type", "disorientation_deg": 62.13, "energy_J_m2": 0.279, "excess_volume_A": 0.04, "work_of_separation_J_m2": 3.16, "roomiest_hole_radius_A": 1.95, "roomiest_hole_radius_in_the_bulk_A": 1.93, "repeat_in_coincidence_cells": 1, "found_by": "A search of 854 trials on interatomic potentials, ranked by the learned PET-MAD, varied the grains' slide, the boundary's number of atoms and its repeat, at the crystal's composition. r²SCAN relaxed the lowest candidates, and this is the lowest of those that ended soundly, or the simplest that ties with it."}, "in_the_perfect_crystal": [{"defect": "C in place of Si, with one Si vacancy", "searched": {"PET-MAD": {"starts": 53, "forms": 26, "paths": 148}, "r²SCAN": {"forms": 6, "paths": 2, "further_tops_looked_at": 3}}, "forms": [{"form": "A", "C": {"neighbours_A": {"Ni": [1.95, 1.96, 1.99, 2.01, 2.1]}, "next_atom_beyond_those_A": 2.59, "Voronoi_volume_A3": 9.9, "from_the_nearest_Si_site_A": 0.57, "Bader_charge_e": -0.77}, "emptiest_Si_site_before_it_was_emptied": {"neighbours_A": {"Ni": [2.26, 2.31, 2.31, 2.36, 2.39, 2.39], "Si": [2.65, 2.65]}, "next_atom_beyond_those_A": 3.16, "Voronoi_volume_A3": 12.3}, "nearest_atom_to_that_site_now_A": 2.32, "C_to_that_A": 2.98, "over_the_lowest_form_eV": {"r²SCAN": 0.0}}, {"form": "B", "C": {"neighbours_A": {"Ni": [1.95, 1.95, 1.97, 2.04, 2.04]}, "next_atom_beyond_those_A": 2.84, "Voronoi_volume_A3": 10.0, "from_the_nearest_Si_site_A": 0.49, "Bader_charge_e": -0.76}, "emptiest_Si_site_before_it_was_emptied": {"neighbours_A": {"Ni": [2.26, 2.31, 2.31, 2.36, 2.39, 2.39], "Si": [2.65, 2.65]}, "next_atom_beyond_those_A": 3.16, "Voronoi_volume_A3": 12.3}, "nearest_atom_to_that_site_now_A": 2.25, "C_to_that_A": 2.67, "over_the_lowest_form_eV": {"r²SCAN": 0.02}}, {"form": "C", "C": {"neighbours_A": {"Ni": [1.94, 1.95, 2.08, 2.09, 2.23, 2.29]}, "next_atom_beyond_those_A": 2.7, "Voronoi_volume_A3": 9.8, "from_the_nearest_Si_site_A": 0.18, "Bader_charge_e": -0.8}, "emptiest_Si_site_before_it_was_emptied": {"neighbours_A": {"Ni": [2.26, 2.31, 2.31, 2.36, 2.39, 2.39], "Si": [2.65, 2.65]}, "next_atom_beyond_those_A": 3.16, "Voronoi_volume_A3": 12.3}, "nearest_atom_to_that_site_now_A": 2.16, "C_to_that_A": 2.71, "over_the_lowest_form_eV": {"r²SCAN": 0.07}}, {"form": "D", "C": {"neighbours_A": {"Si": [1.92], "Ni": [1.96, 2.09, 2.09]}, "next_atom_beyond_those_A": 2.35, "Voronoi_volume_A3": 10.3, "from_the_nearest_Si_site_A": 0.24, "Bader_charge_e": -1.22}, "emptiest_Si_site_before_it_was_emptied": {"neighbours_A": {"Ni": [2.26, 2.31, 2.31, 2.36, 2.39, 2.39], "Si": [2.65, 2.65]}, "next_atom_beyond_those_A": 3.16, "Voronoi_volume_A3": 12.3}, "nearest_atom_to_that_site_now_A": 1.8, "C_to_that_A": 2.8, "host_atoms_well_off_their_sites": 1, "over_the_lowest_form_eV": {"r²SCAN": 0.58}}], "main_hops": [{"hop": 1, "between_forms": ["C", "D"], "atoms_that_move_A": [["Si", 1.82]], "Si_at_the_top": {"neighbours_A": {"C": [1.97], "Ni": [2.16, 2.2, 2.27, 2.33]}, "next_atom_beyond_those_A": 2.74, "Voronoi_volume_A3": 12.4, "Bader_charge_e": 1.04}, "top_over_its_two_ends_eV": {"r²SCAN": [0.77, 0.26]}, "top_over_the_lowest_form_eV": {"r²SCAN": 0.84}}, {"hop": 2, "between_forms": ["C", "C"], "atoms_that_move_A": [["C", 2.79]], "C_at_the_top": {"neighbours_A": {"Ni": [1.86, 1.9, 2.26, 2.29], "Si": [2.02]}, "next_atom_beyond_those_A": 2.62, "Voronoi_volume_A3": 11.5, "Bader_charge_e": -1.04}, "top_over_its_two_ends_eV": {"r²SCAN": [0.77, 0.77]}, "top_over_the_lowest_form_eV": {"r²SCAN": 0.84}}], "lowest_route_in_any_direction": {"hops_in_a_repeat": 6, "repeat_A": 3.35, "highest_hop": 2, "migration_barrier_eV": {"r²SCAN": 0.84, "PBEsol": 0.91, "RPBE": 0.76}}}], "at_the_boundary": [{"defect": "C in place of Si, with one Si vacancy", "searched": {"PET-MAD": {"starts": 89, "forms": 124, "paths": 1084}, "r²SCAN": {"forms": 18, "paths": 14, "further_tops_looked_at": 44}}, "forms": [{"form": "A", "C": {"height_A": 4.04, "neighbours_A": {"Ni": [1.91, 1.99, 2.01, 2.02, 2.03]}, "next_atom_beyond_those_A": 2.5, "Voronoi_volume_A3": 9.8, "from_the_nearest_Si_site_A": 0.37, "Bader_charge_e": -0.79}, "emptiest_Si_site_before_it_was_emptied": {"height_A": 3.84, "neighbours_A": {"Ni": [2.26, 2.29, 2.31, 2.36, 2.38, 2.38], "Si": [2.65, 2.69]}, "next_atom_beyond_those_A": 3.14, "Voronoi_volume_A3": 12.4}, "nearest_atom_to_that_site_now_A": 1.87, "C_to_that_A": 3.03, "over_the_lowest_form_eV": {"r²SCAN": 0.0}}, {"form": "B", "C": {"height_A": 1.72, "neighbours_A": {"Ni": [1.91, 2.0, 2.01, 2.01, 2.04]}, "next_atom_beyond_those_A": 2.47, "Voronoi_volume_A3": 9.8, "from_the_nearest_Si_site_A": 0.65, "Bader_charge_e": -0.8}, "emptiest_Si_site_before_it_was_emptied": {"height_A": 1.96, "neighbours_A": {"Ni": [2.22, 2.24, 2.3, 2.34, 2.38, 2.52], "Si": [2.61, 2.69]}, "next_atom_beyond_those_A": 3.15, "Voronoi_volume_A3": 12.2}, "nearest_atom_to_that_site_now_A": 2.15, "C_to_that_A": 2.91, "over_the_lowest_form_eV": {"r²SCAN": 0.05}}, {"form": "C", "C": {"height_A": 1.43, "neighbours_A": {"Ni": [1.9, 1.92, 1.94, 2.03], "Si": [2.14]}, "next_atom_beyond_those_A": 2.67, "Voronoi_volume_A3": 9.9, "from_the_nearest_Si_site_A": 1.03, "Bader_charge_e": -0.99}, "emptiest_Si_site_before_it_was_emptied": {"height_A": 0.95, "neighbours_A": {"Ni": [2.31, 2.32, 2.33, 2.34, 2.36, 2.38], "Si": [2.59, 2.61]}, "next_atom_beyond_those_A": 3.15, "Voronoi_volume_A3": 12.4}, "nearest_atom_to_that_site_now_A": 2.3, "C_to_that_A": 2.73, "over_the_lowest_form_eV": {"r²SCAN": 0.25}}, {"form": "D", "C": {"height_A": 2.09, "neighbours_A": {"Ni": [1.94, 2.04, 2.06, 2.07]}, "next_atom_beyond_those_A": 2.36, "Voronoi_volume_A3": 10.2, "from_the_nearest_Si_site_A": 0.31, "Bader_charge_e": -0.84}, "emptiest_Si_site_before_it_was_emptied": {"height_A": 1.96, "neighbours_A": {"Ni": [2.22, 2.24, 2.3, 2.34, 2.38, 2.52], "Si": [2.61, 2.69]}, "next_atom_beyond_those_A": 3.15, "Voronoi_volume_A3": 12.2}, "nearest_atom_to_that_site_now_A": 2.13, "C_to_that_A": 3.12, "over_the_lowest_form_eV": {"r²SCAN": 0.38}}, {"form": "E", "C": {"height_A": 1.69, "neighbours_A": {"Ni": [1.92, 1.93, 1.97, 1.98, 2.25]}, "next_atom_beyond_those_A": 2.78, "Voronoi_volume_A3": 9.9, "from_the_nearest_Si_site_A": 0.51, "Bader_charge_e": -0.75}, "emptiest_Si_site_before_it_was_emptied": {"height_A": 0.95, "neighbours_A": {"Ni": [2.31, 2.32, 2.33, 2.34, 2.36, 2.38], "Si": [2.59, 2.61]}, "next_atom_beyond_those_A": 3.15, "Voronoi_volume_A3": 12.4}, "nearest_atom_to_that_site_now_A": 2.2, "C_to_that_A": 3.21, "over_the_lowest_form_eV": {"r²SCAN": 0.56}}, {"form": "F", "C": {"height_A": 0.99, "neighbours_A": {"Si": [1.9], "Ni": [1.94, 2.02, 2.13, 2.23, 2.23]}, "next_atom_beyond_those_A": 2.76, "Voronoi_volume_A3": 10.0, "from_the_nearest_Si_site_A": 0.25, "Bader_charge_e": -1.27}, "emptiest_Si_site_before_it_was_emptied": {"height_A": 1.96, "neighbours_A": {"Ni": [2.22, 2.24, 2.3, 2.34, 2.38, 2.52], "Si": [2.61, 2.69]}, "next_atom_beyond_those_A": 3.15, "Voronoi_volume_A3": 12.2}, "nearest_atom_to_that_site_now_A": 1.81, "C_to_that_A": 2.83, "host_atoms_well_off_their_sites": 1, "over_the_lowest_form_eV": {"r²SCAN": 0.82}}, {"form": "G", "C": {"height_A": 0.11, "neighbours_A": {"Si": [1.91, 1.94], "Ni": [2.03, 2.06, 2.15, 2.17]}, "next_atom_beyond_those_A": 2.93, "Voronoi_volume_A3": 10.0, "from_the_nearest_Si_site_A": 1.15, "Bader_charge_e": -1.79}, "emptiest_Si_site_before_it_was_emptied": {"height_A": 0.95, "neighbours_A": {"Ni": [2.31, 2.32, 2.33, 2.34, 2.36, 2.38], "Si": [2.59, 2.61]}, "next_atom_beyond_those_A": 3.15, "Voronoi_volume_A3": 12.4}, "nearest_atom_to_that_site_now_A": 1.93, "C_to_that_A": 1.93, "host_atoms_well_off_their_sites": 1, "over_the_lowest_form_eV": {"r²SCAN": 1.03}}], "main_hops": [{"hop": 1, "between_forms": ["B", "D"], "atoms_that_move_A": [["C", 2.71]], "C_at_the_top": {"height_A": 1.32, "neighbours_A": {"Ni": [1.88, 2.01, 2.05, 2.29], "Si": [1.95, 2.26]}, "next_atom_beyond_those_A": 2.65, "Voronoi_volume_A3": 10.1, "Bader_charge_e": -1.33}, "top_over_its_two_ends_eV": {"r²SCAN": [0.85, 0.52]}, "top_over_the_lowest_form_eV": {"r²SCAN": 0.9}}, {"hop": 2, "between_forms": ["one that isn't listed", "one that isn't listed"], "atoms_that_move_A": [["Si", 2.36]], "Si_at_the_top": {"height_A": 0.41, "neighbours_A": {"Ni": [2.14, 2.18]}, "next_atom_beyond_those_A": 2.41, "Voronoi_volume_A3": 13.8, "Bader_charge_e": 0.59}, "top_over_the_lowest_form_eV": {"r²SCAN": 1.27}}, {"hop": 3, "between_forms": ["B", "one that isn't listed"], "atoms_that_move_A": [["Si", 2.4]], "Si_at_the_top": {"height_A": 1.35, "neighbours_A": {"Ni": [2.15, 2.15], "C": [2.19]}, "next_atom_beyond_those_A": 2.45, "Voronoi_volume_A3": 13.6, "Bader_charge_e": 0.8}, "top_over_the_lowest_form_eV": {"r²SCAN": 1.34}}, {"hop": 4, "between_forms": ["E", "C"], "atoms_that_move_A": [["Si", 3.33]], "Si_at_the_top": {"height_A": 1.26, "neighbours_A": {"Ni": [2.19, 2.22, 2.26, 2.59, 2.71, 2.73], "Si": [2.46, 2.62]}, "next_atom_beyond_those_A": 2.91, "Voronoi_volume_A3": 13.2, "Bader_charge_e": 0.48}, "top_over_its_two_ends_eV": {"r²SCAN": [0.83, 1.14]}, "top_over_the_lowest_form_eV": {"r²SCAN": 1.39}}, {"hop": 5, "between_forms": ["G", "F"], "atoms_that_move_A": [["C", 2.16], ["Si", 1.55], ["Si", 1.41]], "C_at_the_top": {"height_A": 0.0, "neighbours_A": {"Ni": [1.93, 1.95], "Si": [1.98, 1.98]}, "next_atom_beyond_those_A": 2.83, "Voronoi_volume_A3": 11.8, "Bader_charge_e": -1.56}, "top_over_its_two_ends_eV": {"r²SCAN": [0.45, 0.67]}, "top_over_the_lowest_form_eV": {"r²SCAN": 1.49}}], "lowest_route_along_[100]": {"hops_in_a_repeat": 32, "repeat_A": {"[100]": 5.11, "[01-1]": 6.5}, "highest_hop": 5, "migration_barrier_eV": {"r²SCAN": 1.49, "PBEsol": 1.68, "RPBE": 1.31}}, "lowest_route_along_[01-1]": {"hops_in_a_repeat": 16, "repeat_A": {"[100]": 0.0, "[01-1]": 6.5}, "highest_hop": 4, "migration_barrier_eV": {"r²SCAN": 1.39, "PBEsol": 1.38, "RPBE": 1.25}}}], "result": {"in the perfect crystal": {"migration_barrier_eV": {"r²SCAN": 0.84, "PBEsol": 0.91, "RPBE": 0.76}}, "along [100]": {"migration_barrier_eV": {"r²SCAN": 1.49, "PBEsol": 1.68, "RPBE": 1.31}}, "along [01-1]": {"migration_barrier_eV": {"r²SCAN": 1.39, "PBEsol": 1.38, "RPBE": 1.25}}, "segregation_energy_eV_negative_if_bound": {"r²SCAN": -0.72, "PBEsol": -0.75, "RPBE": -0.65}, "easiest_top_over_the_lowest_state_in_the_perfect_crystal_eV": {"r²SCAN": 0.67, "PBEsol": 0.62, "RPBE": 0.61}, "easiest_direction_less_the_perfect_crystal_eV": {"r²SCAN": 0.55, "PBEsol": 0.47, "RPBE": 0.5}, "agreement": "The methods agree on the sign. In r²SCAN, PBEsol and RPBE the migration barrier is higher along the boundary. They span 0.08 eV, or 15% of the largest.", "with_the_segregation_energy_counted": {"about": "That difference plus the segregation energy is the change in the activation energy of the flux that this defect carries, while it's dilute and in equilibrium with the perfect crystal. A strongly bound one soon fills its sites, and then gains less. Another defect may carry more.", "easiest_direction_less_the_perfect_crystal_eV": {"r²SCAN": -0.17, "PBEsol": -0.29, "RPBE": -0.15}, "agreement": "The methods agree on the sign. In r²SCAN, PBEsol and RPBE that flux has a lower activation energy along the boundary. They span 0.14 eV, or 48% of the largest."}, "second_code": "On the same structures and the relaxations' k-points, r²SCAN gives the easiest route a migration barrier of 1.36 eV in our DFT code and 1.36 eV in VASP, 0% apart.", "log10_rates": {"about": "The common logarithm of (kT/h) exp(−E/kT), per second, with that migration barrier as E. The prefactor is assumed, and entropies and correlation are left out, so it may be off by a few powers of ten. It's for a defect that is already there.", "at_100_C": {"easiest direction": {"r²SCAN": -5.9, "PBEsol": -5.7, "RPBE": -4.0, "spread": 1.9}, "perfect crystal": {"r²SCAN": 1.5, "PBEsol": 0.6, "RPBE": 2.6, "spread": 2.0}}, "at_400_C": {"easiest direction": {"r²SCAN": 2.7, "PBEsol": 2.8, "RPBE": 3.8, "spread": 1.1}, "perfect crystal": {"r²SCAN": 6.9, "PBEsol": 6.3, "RPBE": 7.5, "spread": 1.2}}}}, "structures": {"of": "C in place of Si, with one Si vacancy, at the boundary, relaxed in r²SCAN", "cell_A": [[5.111, 6.4961, 0.0], [-5.111, 6.4961, 0.0], [0.0, 0.0, 28.746]], "boundary_at_z_A": 14.37, "symbols": "Ni Ni Ni Ni Ni Ni Ni Ni Si Si Si Si Si Si Si Si Si Si Si Si Si Si Si Si Ni Ni Ni Ni Ni Ni Ni Ni Ni Ni Ni Ni Ni Ni Ni Ni Ni Ni Ni Ni Ni Ni Ni Ni Ni Ni Ni Ni Ni Ni Ni Ni Ni Ni Ni Ni Ni Ni Ni Ni Ni Ni Ni Ni Ni Ni Ni Ni Ni Ni Ni Ni Ni Ni Ni Ni Ni Ni Ni Ni Ni Ni Ni Ni Ni Ni Ni Ni Ni Ni Ni Ni Si Si Si Si Si Si Si Si Si Si Si Si Si Si Si Si Si Si Si Si Si Si Si Si Si Si Si Si Si Si Si Si Si Si Si Si Si Si Si Si Si Si Si Si Si Si Si Si Si Si Si Si Si Si Si Si Si Si Si Si Si Si C", "lowest_form_A": [[1.28, 5.98, 0.0], [3.83, 2.73, 0.0], [3.83, 5.33, 0.0], [1.28, 2.09, 0.0], [1.28, 12.48, 0.0], [3.83, 9.23, 0.0], [3.83, 11.83, 0.0], [1.28, 8.58, 0.0], [4.71, 0.76, 0.95], [0.4, 4.01, 0.95], [2.26, 5.54, 1.96], [2.85, 2.29, 1.96], [4.82, 2.29, 26.79], [0.29, 5.54, 26.79], [2.96, 0.76, 27.8], [2.15, 4.01, 27.8], [4.71, 7.26, 0.95], [0.4, 10.51, 0.95], [2.26, 12.04, 1.96], [2.85, 8.79, 1.96], [4.82, 8.79, 26.79], [0.29, 12.04, 26.79], [2.96, 7.26, 27.8], [2.15, 10.51, 27.8], [1.22, 0.96, 2.71], [3.89, 4.22, 2.71], [3.8, 0.42, 3.08], [1.31, 3.67, 3.08], [3.87, 5.96, 5.62], [1.24, 2.71, 5.62], [3.77, 2.16, 5.95], [1.34, 5.43, 5.99], [1.3, 4.37, 8.69], [3.9, 1.14, 8.5], [1.3, 0.47, 8.72], [3.72, 3.78, 8.87], [1.41, 5.48, 11.11], [3.73, 2.62, 11.12], [3.87, 6.25, 11.74], [1.31, 3.02, 11.66], [3.86, 0.7, 14.14], [1.25, 3.95, 14.16], [1.32, 1.3, 14.5], [3.79, 4.54, 14.47], [3.87, 5.53, 17.01], [1.24, 2.28, 17.02], [1.32, 6.11, 17.36], [3.8, 2.86, 17.35], [1.24, 0.57, 19.9], [3.87, 3.82, 19.9], [1.32, 4.4, 20.24], [3.8, 1.15, 20.24], [3.87, 2.11, 22.78], [1.24, 5.36, 22.78], [3.8, 5.94, 23.12], [1.31, 2.69, 23.13], [3.87, 0.41, 25.66], [1.24, 3.66, 25.66], [1.34, 0.96, 26.04], [3.78, 4.21, 26.04], [1.22, 7.46, 2.7], [3.89, 10.71, 2.71], [3.8, 6.92, 3.08], [1.32, 10.17, 3.07], [3.87, 12.46, 5.6], [1.23, 9.23, 5.61], [3.78, 8.67, 6.0], [1.31, 11.9, 6.01], [1.25, 10.9, 8.69], [3.84, 7.65, 8.62], [1.29, 6.99, 8.67], [3.88, 10.21, 8.72], [1.16, 12.11, 11.3], [3.91, 8.94, 11.24], [3.74, 12.66, 11.66], [1.31, 9.38, 11.69], [3.88, 7.21, 14.16], [1.24, 10.44, 14.15], [1.3, 7.79, 14.39], [3.8, 11.05, 14.49], [3.88, 12.02, 17.01], [1.23, 8.78, 17.0], [1.31, 12.6, 17.35], [3.79, 9.36, 17.36], [1.24, 7.07, 19.9], [3.87, 10.31, 19.9], [1.31, 10.89, 20.24], [3.79, 7.65, 20.24], [3.87, 8.61, 22.78], [1.24, 11.86, 22.78], [3.8, 12.44, 23.12], [1.31, 9.19, 23.13], [3.87, 6.91, 25.66], [1.24, 10.16, 25.66], [1.34, 7.46, 26.04], [3.78, 10.71, 26.04], [0.36, 5.6, 3.88], [4.76, 2.35, 3.86], [2.91, 4.03, 4.82], [2.19, 0.77, 4.82], [4.78, 4.07, 6.82], [0.3, 0.83, 6.76], [2.96, 5.7, 7.74], [2.18, 2.4, 7.73], [4.67, 5.76, 9.65], [0.49, 2.4, 9.62], [0.43, 1.06, 12.37], [-0.33, 4.32, 12.42], [5.36, 1.0, 12.32], [2.2, 5.88, 13.28], [2.92, 2.63, 13.29], [0.38, 5.86, 15.26], [4.73, 2.58, 15.24], [2.92, 0.97, 16.23], [2.2, 4.22, 16.23], [4.75, 0.92, 18.15], [0.36, 4.16, 18.15], [2.19, 2.52, 19.11], [2.92, 5.76, 19.11], [0.36, 2.45, 21.03], [4.75, 5.7, 21.03], [2.19, 0.81, 21.99], [2.92, 4.06, 22.0], [0.37, 0.74, 23.93], [4.74, 3.99, 23.93], [2.9, 2.34, 24.88], [2.21, 5.59, 24.88], [0.35, 12.09, 3.89], [4.76, 8.85, 3.89], [2.9, 10.53, 4.82], [2.21, 7.29, 4.81], [4.82, 10.6, 6.73], [0.31, 7.36, 6.68], [2.95, 12.17, 7.73], [2.15, 8.98, 7.73], [4.68, 12.28, 9.6], [0.36, 8.95, 9.6], [2.79, 10.84, 10.58], [2.33, 7.51, 10.59], [-0.37, 10.75, 12.39], [2.16, 12.41, 13.34], [2.96, 9.16, 13.35], [0.36, 12.34, 15.26], [4.74, 9.09, 15.28], [2.9, 7.47, 16.21], [2.2, 10.72, 16.23], [4.75, 7.41, 18.15], [0.36, 10.66, 18.15], [2.19, 9.01, 19.1], [2.92, 12.26, 19.1], [0.36, 8.95, 21.04], [4.75, 12.2, 21.03], [2.19, 7.31, 22.0], [2.92, 10.55, 22.0], [0.36, 7.24, 23.93], [4.74, 10.49, 23.93], [2.9, 8.84, 24.88], [2.21, 12.09, 24.88], [2.37, 3.88, 10.34]], "top_of_the_easiest_route_A": [[1.28, 5.98, 0.0], [3.83, 2.73, 0.0], [3.83, 5.33, 0.0], [1.28, 2.09, 0.0], [1.28, 12.48, 0.0], [3.83, 9.23, 0.0], [3.83, 11.83, 0.0], [1.28, 8.58, 0.0], [4.71, 0.76, 0.95], [0.4, 4.01, 0.95], [2.26, 5.54, 1.96], [2.85, 2.29, 1.96], [4.82, 2.29, 26.79], [0.29, 5.54, 26.79], [2.96, 0.76, 27.8], [2.15, 4.01, 27.8], [4.71, 7.26, 0.95], [0.4, 10.51, 0.95], [2.26, 12.04, 1.96], [2.85, 8.79, 1.96], [4.82, 8.79, 26.79], [0.29, 12.04, 26.79], [2.96, 7.26, 27.8], [2.15, 10.51, 27.8], [1.23, 0.96, 2.7], [3.89, 4.21, 2.7], [3.8, 0.41, 3.08], [1.32, 3.66, 3.08], [3.89, 5.93, 5.61], [1.26, 2.68, 5.63], [3.81, 2.1, 5.96], [1.34, 5.35, 5.96], [1.28, 4.35, 8.52], [3.89, 1.11, 8.51], [1.34, 0.51, 8.83], [3.83, 3.75, 8.8], [1.32, 5.99, 11.21], [3.9, 2.67, 11.36], [3.77, 5.45, 11.75], [1.3, 2.31, 11.82], [3.93, 0.23, 14.48], [1.21, 3.57, 14.05], [1.31, 0.95, 14.24], [3.82, 4.19, 14.28], [3.83, 5.5, 16.92], [1.17, 2.29, 17.05], [1.26, 6.04, 17.21], [3.74, 2.8, 17.38], [1.19, 0.58, 19.93], [3.82, 3.83, 19.91], [1.3, 4.42, 20.26], [3.77, 1.18, 20.27], [3.85, 2.13, 22.79], [1.22, 5.38, 22.8], [3.78, 5.96, 23.13], [1.29, 2.71, 23.14], [3.86, 0.42, 25.67], [1.23, 3.67, 25.67], [1.33, 0.97, 26.05], [3.77, 4.22, 26.05], [1.22, 7.46, 2.7], [3.9, 10.71, 2.7], [3.8, 6.91, 3.08], [1.32, 10.16, 3.08], [3.89, 12.43, 5.61], [1.26, 9.18, 5.6], [3.82, 8.59, 5.95], [1.34, 11.84, 5.95], [1.27, 10.85, 8.48], [3.91, 7.6, 8.49], [1.36, 7.02, 8.77], [3.83, 10.26, 8.82], [1.25, 12.49, 11.33], [3.93, 9.28, 11.5], [4.0, 11.83, 11.66], [1.36, 8.7, 11.68], [3.74, 6.68, 14.37], [1.32, 10.11, 14.38], [1.3, 7.43, 14.62], [3.9, 10.62, 13.75], [3.8, 12.06, 17.12], [1.2, 8.74, 17.01], [1.26, 12.54, 17.42], [3.76, 9.38, 17.42], [1.22, 7.08, 19.92], [3.85, 10.34, 19.94], [1.27, 10.92, 20.24], [3.76, 7.65, 20.22], [3.85, 8.63, 22.78], [1.21, 11.88, 22.78], [3.78, 12.46, 23.14], [1.3, 9.21, 23.13], [3.86, 6.92, 25.67], [1.23, 10.17, 25.67], [1.33, 7.46, 26.05], [3.77, 10.71, 26.05], [0.36, 5.59, 3.86], [4.77, 2.34, 3.86], [2.93, 3.98, 4.81], [2.2, 0.74, 4.81], [4.78, 4.04, 6.72], [0.38, 0.79, 6.74], [2.96, 5.65, 7.7], [2.2, 2.4, 7.72], [4.76, 5.7, 9.63], [0.38, 2.45, 9.68], [2.28, 4.04, 10.57], [2.94, 0.77, 10.61], [5.03, 0.72, 12.58], [2.01, 5.57, 13.38], [3.02, 2.21, 13.44], [4.71, 2.31, 15.32], [2.72, 0.92, 16.24], [2.28, 4.09, 16.08], [4.76, 0.89, 18.17], [0.34, 4.18, 18.2], [2.15, 2.52, 19.11], [2.85, 5.76, 19.02], [0.33, 2.46, 21.04], [4.69, 5.71, 21.02], [2.17, 0.84, 22.01], [2.89, 4.08, 22.01], [0.35, 0.77, 23.94], [4.73, 4.01, 23.94], [2.89, 2.35, 24.88], [2.2, 5.6, 24.88], [0.36, 12.08, 3.86], [4.78, 8.84, 3.86], [2.94, 10.48, 4.8], [2.21, 7.23, 4.81], [4.78, 10.54, 6.74], [0.38, 7.3, 6.72], [2.94, 12.16, 7.7], [2.23, 8.91, 7.69], [4.79, 12.22, 9.57], [0.41, 8.95, 9.61], [2.26, 10.57, 10.57], [2.95, 7.36, 10.58], [0.32, 10.6, 12.42], [4.84, 7.34, 12.54], [2.23, 12.06, 13.37], [2.9, 8.64, 13.56], [0.41, 12.1, 15.25], [5.01, 11.0, 15.64], [2.94, 7.51, 16.29], [2.2, 10.68, 16.34], [4.72, 7.41, 18.12], [0.26, 10.62, 18.16], [2.17, 9.04, 19.12], [2.88, 12.29, 19.19], [0.34, 8.98, 21.04], [4.73, 12.22, 21.05], [2.18, 7.33, 22.0], [2.89, 10.58, 22.01], [0.36, 7.26, 23.94], [4.73, 10.51, 23.94], [2.89, 8.85, 24.88], [2.2, 12.1, 24.88], [0.14, 3.91, 12.46]]}, "run_times": ["search for forms and paths on the learned potential PET-MAD (159 atoms): 8,648 s on 16 vCPUs (AMD EPYC).", "r²SCAN relaxations of forms, paths and saddles in our DFT code, 21 runs (159 atoms): 13 to 149 s each on one H100.", "force constants on the learned potential PET-MAD, from which DFT's optimiser starts, 15 runs (159 atoms): 43 to 192 s each on 8 vCPUs (AMD EPYC, Intel Xeon).", "search for forms and paths on the learned potential PET-MAD, 13 runs (95 to 159 atoms): 2 to 875 s each on 8 vCPUs (AMD EPYC, Intel Xeon).", "r²SCAN single point, with a search for lower electronic states, in our DFT code, 12 runs (159 atoms): 44 to 52 s each on one H100.", "PBEsol stresses of the perfect crystal, for its lattice, in our DFT code (8 atoms): 54 s on 16 vCPUs (AMD EPYC).", "PBEsol single point, with a search for lower electronic states, in our DFT code, 6 runs (159 to 160 atoms): 21 to 25 s each on one H100.", "RPBE stresses of the perfect crystal, for its lattice, in our DFT code (8 atoms): 49 s on 16 vCPUs (AMD EPYC).", "RPBE single point, with a search for lower electronic states, in our DFT code, 6 runs (159 to 160 atoms): 22 to 26 s each on one H100.", "r²SCAN single point, with a search for lower electronic states, in our DFT code (160 atoms): 42 s on one H200.", "r²SCAN relaxations of forms, paths and saddles in our DFT code, 7 runs (95 atoms): 187 to 1,149 s each on 8 vCPUs (AMD EPYC 9755, Intel Xeon Platinum 8488C).", "r²SCAN single point, with a search for lower electronic states, in our DFT code, 7 runs (95 to 96 atoms): 413 to 787 s each on 8 vCPUs (AMD EPYC, AMD EPYC 9755, Intel Xeon).", "PBEsol single point, with a search for lower electronic states, in our DFT code, 5 runs (95 to 96 atoms): 215 to 574 s each on 8 vCPUs (AMD EPYC, AMD EPYC 9755, Intel Xeon).", "RPBE single point, with a search for lower electronic states, in our DFT code, 5 runs (95 to 96 atoms): 216 to 295 s each on 8 vCPUs (AMD EPYC 9755, Intel Xeon)."]}